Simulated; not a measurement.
{"series": "Diffusion of S along the (10-11)[1-210] symmetric tilt boundary of metals", "what_changes": "the host", "about": "These values are gathered from the members' own records, and the series may have further members that aren't given here. A pair of members is compared in the methods that have both. The methods disagree on it if two put it in opposite orders, each by more than any stated margin, and it's otherwise too close to tell if one is within that margin. Signs are counted likewise. A percentage is null where the mean size is within the margin. Agreement between methods doesn't show that they're right.", "quantities": [{"quantity": "activation energy in the easiest direction, in eV", "methods_and_checks": [{"for": ["Co (hcp)"], "about": "Each activation energy counts from the lowest state in its own cell, so a boundary that binds the mover can have a higher one than the crystal and still carry more. H, B, C, N and O were made to travel only as interstitials. This sort missed its lab check, of activation energies in metals. Differences between guests in one metal were off by 0.41 eV, or 148% of their measured size. Differences between metals' self-diffusion were off by 0.50 eV, or 54% of their measured size. Most guests' measurements are of the triple product, which includes segregation, and were compared with the route's top over the guest in the perfect crystal. The median of three of our higher-energy boundaries stood for a polycrystal. Each was taken in its easiest direction, though a real polycrystal needs the harder ones too."}, {"for": ["Ru (hcp)"], "about": "r²SCAN forms and saddles in the DFT code, from a learned potential's search, with the other methods as single points on those structures, scaled to their own lattices. They're at 0 K, with one defect in a small periodic cell. Each activation energy counts from the lowest state in its own cell, so a boundary that binds the mover can have a higher one than the crystal and still carry more. H, B, C, N and O were made to travel only as interstitials. This sort missed its lab check, of activation energies in metals. Differences between guests in one metal were off by 0.41 eV, or 148% of their measured size. Differences between metals' self-diffusion were off by 0.50 eV, or 54% of their measured size. Most guests' measurements are of the triple product, which includes segregation, and were compared with the route's top over the guest in the perfect crystal. The median of three of our higher-energy boundaries stood for a polycrystal. Each was taken in its easiest direction, though a real polycrystal needs the harder ones too."}], "members": [{"member": "Co (hcp)"}, {"member": "Ru (hcp)", "r²SCAN": 2.19, "PBEsol": 2.41, "RPBE": 2.0}]}, {"quantity": "segregation energy of the lowest state, in eV (negative where it's bound)", "methods_and_checks": [{"for": ["Co (hcp)"], "about": "Each activation energy counts from the lowest state in its own cell, so a boundary that binds the mover can have a higher one than the crystal and still carry more. H, B, C, N and O were made to travel only as interstitials. This sort missed its lab check, of activation energies in metals. Differences between guests in one metal were off by 0.41 eV, or 148% of their measured size. Differences between metals' self-diffusion were off by 0.50 eV, or 54% of their measured size. Most guests' measurements are of the triple product, which includes segregation, and were compared with the route's top over the guest in the perfect crystal. The median of three of our higher-energy boundaries stood for a polycrystal. Each was taken in its easiest direction, though a real polycrystal needs the harder ones too."}, {"for": ["Ru (hcp)"], "about": "r²SCAN forms and saddles in the DFT code, from a learned potential's search, with the other methods as single points on those structures, scaled to their own lattices. They're at 0 K, with one defect in a small periodic cell. Each activation energy counts from the lowest state in its own cell, so a boundary that binds the mover can have a higher one than the crystal and still carry more. H, B, C, N and O were made to travel only as interstitials. This sort missed its lab check, of activation energies in metals. Differences between guests in one metal were off by 0.41 eV, or 148% of their measured size. Differences between metals' self-diffusion were off by 0.50 eV, or 54% of their measured size. Most guests' measurements are of the triple product, which includes segregation, and were compared with the route's top over the guest in the perfect crystal. The median of three of our higher-energy boundaries stood for a polycrystal. Each was taken in its easiest direction, though a real polycrystal needs the harder ones too."}], "members": [{"member": "Co (hcp)"}, {"member": "Ru (hcp)", "r²SCAN": -1.07, "PBEsol": -1.11, "RPBE": -0.96}]}, {"quantity": "activation energy in the easiest direction less the perfect crystal's, in eV", "methods_and_checks": [{"for": ["Co (hcp)"], "about": "Each activation energy counts from the lowest state in its own cell, so a boundary that binds the mover can have a higher one than the crystal and still carry more. H, B, C, N and O were made to travel only as interstitials. This sort missed its lab check, of activation energies in metals. Differences between guests in one metal were off by 0.41 eV, or 148% of their measured size. Differences between metals' self-diffusion were off by 0.50 eV, or 54% of their measured size. Most guests' measurements are of the triple product, which includes segregation, and were compared with the route's top over the guest in the perfect crystal. The median of three of our higher-energy boundaries stood for a polycrystal. Each was taken in its easiest direction, though a real polycrystal needs the harder ones too."}, {"for": ["Ru (hcp)"], "about": "r²SCAN forms and saddles in the DFT code, from a learned potential's search, with the other methods as single points on those structures, scaled to their own lattices. They're at 0 K, with one defect in a small periodic cell. Each activation energy counts from the lowest state in its own cell, so a boundary that binds the mover can have a higher one than the crystal and still carry more. H, B, C, N and O were made to travel only as interstitials. This sort missed its lab check, of activation energies in metals. Differences between guests in one metal were off by 0.41 eV, or 148% of their measured size. Differences between metals' self-diffusion were off by 0.50 eV, or 54% of their measured size. Most guests' measurements are of the triple product, which includes segregation, and were compared with the route's top over the guest in the perfect crystal. The median of three of our higher-energy boundaries stood for a polycrystal. Each was taken in its easiest direction, though a real polycrystal needs the harder ones too."}], "members": [{"member": "Co (hcp)"}, {"member": "Ru (hcp)", "r²SCAN": -0.8, "PBEsol": -0.82, "RPBE": -0.77}]}, {"quantity": "activation energy of that mover's dilute flux in the easiest direction less the perfect crystal's, in eV (with the segregation energy counted)", "methods_and_checks": [{"for": ["Co (hcp)"], "about": "Each activation energy counts from the lowest state in its own cell, so a boundary that binds the mover can have a higher one than the crystal and still carry more. H, B, C, N and O were made to travel only as interstitials. This sort missed its lab check, of activation energies in metals. Differences between guests in one metal were off by 0.41 eV, or 148% of their measured size. Differences between metals' self-diffusion were off by 0.50 eV, or 54% of their measured size. Most guests' measurements are of the triple product, which includes segregation, and were compared with the route's top over the guest in the perfect crystal. The median of three of our higher-energy boundaries stood for a polycrystal. Each was taken in its easiest direction, though a real polycrystal needs the harder ones too."}, {"for": ["Ru (hcp)"], "about": "r²SCAN forms and saddles in the DFT code, from a learned potential's search, with the other methods as single points on those structures, scaled to their own lattices. They're at 0 K, with one defect in a small periodic cell. Each activation energy counts from the lowest state in its own cell, so a boundary that binds the mover can have a higher one than the crystal and still carry more. H, B, C, N and O were made to travel only as interstitials. This sort missed its lab check, of activation energies in metals. Differences between guests in one metal were off by 0.41 eV, or 148% of their measured size. Differences between metals' self-diffusion were off by 0.50 eV, or 54% of their measured size. Most guests' measurements are of the triple product, which includes segregation, and were compared with the route's top over the guest in the perfect crystal. The median of three of our higher-energy boundaries stood for a polycrystal. Each was taken in its easiest direction, though a real polycrystal needs the harder ones too."}], "members": [{"member": "Co (hcp)"}, {"member": "Ru (hcp)", "r²SCAN": -1.86, "PBEsol": -1.93, "RPBE": -1.72}]}]}